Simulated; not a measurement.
{"series": "Ordered monolayers: R = 12,12,12-trifluorododecyl; bare monoclinic HfO₂(-111); 4.58 molecules per nm²", "what_changes": "the head", "about": "These values are gathered from the members' own records, and the series may have further members that aren't given here. A pair of members is compared in the methods that have both. The methods disagree on it if two put it in opposite orders, each by more than any stated margin, and it's otherwise too close to tell if one is within that margin. Signs are counted likewise. A percentage is null where the mean size is within the margin. Agreement between methods doesn't show that they're right.", "quantities": [{"quantity": "the energy of the equation, per molecule, in eV", "methods_and_checks": ["Plane-wave PAW DFT in VASP 6.6.1, at 0 K with no vibrations. rev-vdW-DF2 relaxed the structures, and r²SCAN+rVV10, optB88-vdW and BEEF-vdW are single points on those. These calculations missed our marks against measured monolayers, as their changes of work function are off by 69 to 87%, mostly too negative, and their energies are unchecked. A second, harder search of 55 random layers found a packing over 0.1 eV lower for 3 of them, by up to 0.3 eV (16%). It moved their changes of work function, which depend strongly on the packing, by about 0.14 eV (12%) on average, and by up to 1.6 eV."], "members": [{"member": "R–COOH → RCOO* + H*", "rev-vdW-DF2": -2.82, "r²SCAN+rVV10": -3.13, "optB88-vdW": -3.39, "BEEF-vdW": -2.08}, {"member": "R–SH → RS* + H*", "note": "Protons moved as it relaxed. In each cell the molecules have given 1 to the face, where by the equation they give 2. The values are of the relaxed structure.", "rev-vdW-DF2": -1.87, "r²SCAN+rVV10": -2.11, "optB88-vdW": -2.37, "BEEF-vdW": -1.08}], "agreement": {"margin": 0.1, "all methods": {"on_each_member's_sign": {"agree": 2, "disagree": 0}, "on_each_pair's_order": {"agree": 1, "disagree": 0}}, "r²SCAN+rVV10 against rev-vdW-DF2": {"on_each_member's_sign": {"agree": 2, "disagree": 0}, "on_each_pair's_order": {"agree": 1, "disagree": 0}, "mean_difference": -0.275, "mean_absolute_difference_as_percent_of_the_mean_size": 11.7, "mean_absolute_difference_in_changes_between_members_as_percent_of_their_mean_size": 7.4}, "optB88-vdW against rev-vdW-DF2": {"on_each_member's_sign": {"agree": 2, "disagree": 0}, "on_each_pair's_order": {"agree": 1, "disagree": 0}, "mean_difference": -0.535, "mean_absolute_difference_as_percent_of_the_mean_size": 22.8, "mean_absolute_difference_in_changes_between_members_as_percent_of_their_mean_size": 7.4}, "BEEF-vdW against rev-vdW-DF2": {"on_each_member's_sign": {"agree": 2, "disagree": 0}, "on_each_pair's_order": {"agree": 1, "disagree": 0}, "mean_difference": 0.765, "mean_absolute_difference_as_percent_of_the_mean_size": 32.6, "mean_absolute_difference_in_changes_between_members_as_percent_of_their_mean_size": 5.3}}}, {"quantity": "the change of work function, in eV", "methods_and_checks": ["Plane-wave PAW DFT in VASP 6.6.1, at 0 K with no vibrations. rev-vdW-DF2 relaxed the structures, and r²SCAN+rVV10, optB88-vdW and BEEF-vdW are single points on those. These calculations missed our marks against measured monolayers, as their changes of work function are off by 69 to 87%, mostly too negative, and their energies are unchecked. A second, harder search of 55 random layers found a packing over 0.1 eV lower for 3 of them, by up to 0.3 eV (16%). It moved their changes of work function, which depend strongly on the packing, by about 0.14 eV (12%) on average, and by up to 1.6 eV."], "members": [{"member": "R–COOH → RCOO* + H*", "rev-vdW-DF2": -0.19, "r²SCAN+rVV10": -0.16, "optB88-vdW": -0.17, "BEEF-vdW": -0.05}, {"member": "R–SH → RS* + H*", "note": "Protons moved as it relaxed. In each cell the molecules have given 1 to the face, where by the equation they give 2. The values are of the relaxed structure.", "rev-vdW-DF2": 1.68, "r²SCAN+rVV10": 1.75, "optB88-vdW": 1.71, "BEEF-vdW": 1.78}], "agreement": {"margin": 0.3, "all methods": {"on_each_member's_sign": {"agree": 1, "disagree": 0, "too_close_to_tell": 1}, "on_each_pair's_order": {"agree": 1, "disagree": 0}}, "r²SCAN+rVV10 against rev-vdW-DF2": {"on_each_member's_sign": {"agree": 1, "disagree": 0, "too_close_to_tell": 1}, "on_each_pair's_order": {"agree": 1, "disagree": 0}, "mean_difference": 0.05, "mean_absolute_difference_as_percent_of_the_mean_size": 5.3, "mean_absolute_difference_in_changes_between_members_as_percent_of_their_mean_size": 2.1}, "optB88-vdW against rev-vdW-DF2": {"on_each_member's_sign": {"agree": 1, "disagree": 0, "too_close_to_tell": 1}, "on_each_pair's_order": {"agree": 1, "disagree": 0}, "mean_difference": 0.025, "mean_absolute_difference_as_percent_of_the_mean_size": 2.7, "mean_absolute_difference_in_changes_between_members_as_percent_of_their_mean_size": 0.5}, "BEEF-vdW against rev-vdW-DF2": {"on_each_member's_sign": {"agree": 1, "disagree": 0, "too_close_to_tell": 1}, "on_each_pair's_order": {"agree": 1, "disagree": 0}, "mean_difference": 0.12, "mean_absolute_difference_as_percent_of_the_mean_size": 12.8, "mean_absolute_difference_in_changes_between_members_as_percent_of_their_mean_size": 2.1}}}]}